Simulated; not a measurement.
{"formula": "Sr3WO5Cl2", "space_group": "Cmcm", "property": "band gap", "method": {"name": "HSE06, without phonons or spin–orbit coupling, but for the values that name the coupling", "program": "dft"}, "notes": ["The change that spin–orbit coupling makes to the gap is from HSE06 made self-consistent with it.", "Coordinates of k are in the reciprocal axes of the conventional cell."], "values": {"band_gap_eV": 5.13, "gap_type": "direct", "valence_top_at": "Γ", "conduction_bottom_at": "Γ", "least_direct_gap_eV": 5.13, "band_gap_with_spin_orbit_eV": 5.12, "least_direct_gap_with_spin_orbit_eV": 5.12}, "structure": {"cell": {"a": 5.631, "b": 12.945, "c": 11.17}, "sites": [["Sr", "4c", 0, 0.0924, 0.25], ["Sr", "8f", 0, 0.3429, 0.0412], ["W", "4c", 0, 0.755, 0.25], ["O", "4c", 0, 0.8892, 0.25], ["O", "16h", 0.2299, 0.2829, 0.6336], ["Cl", "4a", 0, 0, 0], ["Cl", "4c", 0, 0.4979, 0.25]], "relaxed_in": "r²SCAN", "starting_structure": "a guess, made by putting other elements into another crystal's structure, and relaxing or resizing it with learned potentials"}, "ground_state": {"method": "r²SCAN", "program": "dft", "energy_above_hull_meV_per_atom": 0, "band_gap_eV": 4.02, "band_gap_with_spin_orbit_eV": 4.0, "magnetic_order": "none"}, "notes_on_the_results": {"notes": ["The conduction bands are as low at a point near k = (0, 0.34, 0), to within 0.01 eV."], "on_the_method": {"known_error": "In our tests on 35 oxides of early transition metals to which it gave over 4 eV, HSE06's gap was always wider than the measured one, mostly an edge of absorption, by 1.0 eV on average."}}, "run_times": {"this_property": ["HSE06 single point with band energies, 2 runs (22 atoms): 17 s (12 k-points, bands at 1 k-point) and 27 s (24 k-points, bands at 4 k-points) on 16 vCPUs (Intel Xeon).", "HSE06+SOC single point with band energies (22 atoms, 12 k-points, bands at 1 k-point): 95 s on 32 vCPUs (Intel Xeon).", "Together these used 62 vCPU-minutes."]}}